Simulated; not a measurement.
{"film": "amorphous Ga–Zn oxide (Ga:Zn = 1:2)", "defect": "a doubly ionised oxygen vacancy", "series": "Oxygen vacancies in whole cells of amorphous In–Ga–Zn oxides, from film to film", "method": "Plane-wave PAW DFT in our DFT code, at the one k-point (¼, ¼, ¼) and at the film's own fixed lattice. r²SCAN found the structures, with the middle of a smooth cutoff at 330 eV in the searches and then at 540 eV. HSE06, DD-PBE0 and HISS are single points at those structures, at 510 eV. DD-PBE0 has 1/ε∞ = 0.302 of exact exchange, by the film's calculated ε∞, and HISS is a double range-separated hybrid. An even number of electrons was relaxed without spin, and then tested for a lower magnetic state in r²SCAN, but not in the hybrids. \"HSE06, relaxed\" has each structure converged again in HSE06. The search alone was at the k-point (½, ½, ½). A site is named by the metals about its O in the perfect film. A vacancy's site is the O's place that is left over when all O are matched to those by the least movement. The vacancy was relaxed at every O, and again with each near O halfway into it. Further starts came from a learned potential, which relaxed nine hard shakes at every O, and annealed the 16 lowest sites for 16 ps at up to 900 K. The neutral vacancy was relaxed at every O and about the lowest ionised forms, with metals drawn together, but had no anneal of its own, which may raise the level. A neutral form counts only if it keeps its electrons, though one that gives them to the conduction band may lie lower. A minimum or a hop wasn't kept if its atoms that move over 0.5 Å (16 or more, for a neutral form) form a chain across the cell, and so join their own images. A glass can relax for good when it's disturbed. So at low or limiting minima the defect was undone and the film relaxed, and any gain of over 0.05 eV was added back there, and at each minimum that is nearer to that film than to the first. That test can miss a gain, so a low site may still owe some of its depth to one. It can also find a gain that a form hadn't taken, which puts that form too high. A vacancy's O was put back in its own place and in other holes, 24 of them for the lowest sites. Hops between those minima were then tried in rounds, the likeliest to carry the flow first, by nudged elastic bands, and each saddle was converged and relaxed down both sides. It gets the lesser of their gains, and lies no lower than either. A converged elastic band also joins its own ends, at its top, and a low one that failed to was run longer, with twice the images. A band can step over a narrow saddle or a gain, or pass through a minimum or a hop that spans the cell, and so may join its ends too low. A minimum's chain across the cell was counted from the first film. But once the search had ended, up to two refused minima of charge +2 were tested further, if they lay over 0.05 eV under the lowest and had no chain as counted from a film that had relaxed for good. Each was kept if it stayed that low after more tests for a gain, and also after allowing for its change against plain vacancies in a cell four times as large. A gain that those tests found was also added back at any kept minimum that is nearer to its film than to every earlier one. The long-range barrier is the top of the lowest way that was found from a site to its own periodic image, over the cell's lowest site, without the zero-point energy. The diffusivity D is that of one defect in equilibrium on the whole periodic network, as the mean of three axes. The search aims at the lowest way in any direction, so D is often that of one channel, which repeats from cell to cell. Rates are from harmonic transition-state theory with quantum modes and no thermal expansion, times Skodje and Truhlar's tunnelling factor for a parabolic barrier. A prefactor is one saddle's rate divided by exp(−barrier/kT), so it includes the zero-point energy, which the barrier leaves out. Every method's rate has r²SCAN's prefactor, in which any other mode within 15 cm⁻¹ of zero counts as 15. The modes are the whole cell's, at the search's settings. A site's share of the time includes its vibrations' free energy, and a rate from the lowest site counts only for that site's share. Only the sites and saddles that matter most were converged at 540 eV, and have their own hybrids and modes. The rest keep the search's energies, moved as those moved on average, though a hybrid can reorder them by a few tenths of an eV. A linear fit of ours, of the hybrids' energies to interatomic distances, then picked any further minima of charge +2 that a hybrid might put under the lowest, and up to three of those were converged too. One was passed over if it lay in another relaxed film, or if its own or a neighbour's undoing showed a gain in r²SCAN, or by that fit one of over half its depth in a hybrid. No value is the fit's. It also picked saddles to converge, where their assumed heights made a hybrid's way across seem too low or too high. A step's free energy is never taken as lower than that of either end. Where unconverged minima more than halved D in that way, the weightiest were converged too. A missed hop would make D too low, and a missed deeper site too high. A real film also has rarer and deeper sites than one cell, and other defects that trap, so fewer defects should move more slowly there. A formation energy has the Fermi level at the same method's conduction edge, with the atoms at rest, counts O from ½O₂ and H from ½H₂, and has Kumagai and Oba's correction for a charge's images, as the mean over the cell's converged structures at that charge. The level is the Fermi level at which the lowest forms that were found at the two charges tie, wherever they lie in the cell. It's counted from that edge, so one in the gap is negative. D is the vacancy's, as the net flow of O that it carries, and not a tracer's. D at the edge is for the Fermi level at the conduction edge, if the ionised vacancy freely becomes the cell's lowest neutral one, which is assumed not to move. That one's hops would raise it, and a lower neutral form would lower it. It leaves out the charge +1, and the change in vibrations between those two. In, Ga and Zn count as bonded to O within 2.65, 2.35 and 2.5 Å, and to H within 2.45, 2.2 and 2.25. A bond to O is broken or made if it passes that by 0.15 Å on both sides.", "film's_making": "The film is modelled by 7 cubic, periodic and stoichiometric cells of 156 atoms, with no surface and no hydrogen of their own. A learned potential cooled each from a melt, at 30 K/ps from 1,900 to 700 K, at no pressure. Most compositions were cooled more slowly, but those like this one then tend to crystallise. 1 more of this film's cells was dropped for beginning to crystallise. r²SCAN relaxed the cells to zero pressure, though a cube keeps a shear stress of about 1 GPa, and aged them: it put a vacancy (neutral, and +2) or a proton at each O, or a hydride beside each metal atom, relaxed, undid that and relaxed again, and kept any form that was over 0.04 eV lower with no O–O or metal–metal bond. A wider search can still find lower ones. A sputtered or ALD film isn't made so, and its structure may differ.", "known_errors": "An ionised vacancy's change fills much of so small a cell, so one cell's figures are rough. In six cells of different compositions, r²SCAN's search went on with more starts at every O, about 65% more hops and a longer anneal at 1,000 K. That found a lower way across in three, by 0.10 to 0.32 eV, and moved the barrier by 0.13 eV (root mean square; 9%) and D at 300 °C by 0.9 of a decade. In 12 cells the lowest site and the two weightiest saddles were converged again in a cell eight times as large, in r²SCAN at the lower cutoff and with no new search. The heights of 19 saddles moved by 0.27 eV (root mean square; 19% of the mean barrier), and by up to 0.8, while 5 didn't converge. None of those cells was of lowered density. A minimum that is nearer to several relaxed films than to the first takes the greatest of their gains, which may be too much. At the search's own sites every method takes r²SCAN's gain, which the lowest has in about a third of the cells. Some of a site's depth in a hybrid may be a gain of the film's that r²SCAN lacks. The remaining tests were of single hops in such films. At the full cutoff and with opposite finite differences, 12 hops' r²SCAN prefactors moved by 0.08 of a decade (root mean square; 20%), but the harmonic approximation itself wasn't tested. At the same structures, 31 r²SCAN barriers differed in VASP by 0.05 eV (root mean square; 6%). Against the RPA at the same structures, 36 barriers of defects with H were on average 12% lower in r²SCAN, and 7 to 8% in HSE06 and DD-PBE0, while HISS's scattered by 12%. For 24 of bare vacancies, the root mean square difference was 5% in HSE06 and DD-PBE0, 10% in r²SCAN and 14% in HISS.", "lab_check": "We found no measured barrier or rate that is known to be this defect's, so these values are unchecked. Models of films' anneals and transistors' drift that were built on like calculations have missed their tests against measurements.", "cell": {"name": "cell 3", "atoms": "Ga24 Zn48 O84", "side_Å": 12.61, "film's_density_g/cm³": 5.14, "defects_per_cm³": "5e+20"}, "search": "643 relaxations and 720 tried hops gave 517 minima and 284 saddles that were kept. Of those, 9 sites and 12 tops were converged at 540 eV and kept, which in r²SCAN at 300 °C have 94% of the defect's time and 79% of the resistance. The main ones are given.", "lowest_sites": [{"site": "O 105 (Ga2Zn2)", "film's_change": {"furthest_move": "O by 1.70 Å", "move_over_0.5_Å": "6 O, 1 Ga and 4 Zn", "bonds_broken": "6 Zn–O", "bonds_made": "3 Ga–O and 4 Zn–O"}, "over_the_lowest_eV": {"r²SCAN": 0.0, "HSE06": 0.12, "DD-PBE0": 0.14, "HISS": 0.18, "HSE06, relaxed": 0.13}, "share_of_the_defect's_time_in_r²SCAN": {"100 °C": "44%", "400 °C": "40%"}}, {"site": "O 150 (Zn4)", "film's_change": {"furthest_move": "O by 1.63 Å", "move_over_0.5_Å": "13 O, 13 Zn and 1 Ga", "bonds_broken": "2 Ga–O and 13 Zn–O", "bonds_made": "1 Ga–O and 14 Zn–O"}, "over_the_lowest_eV": {"r²SCAN": 0.0, "HSE06": 0.1, "DD-PBE0": 0.14, "HISS": 0.25, "HSE06, relaxed": 0.1}, "share_of_the_defect's_time_in_r²SCAN": {"100 °C": "41%", "400 °C": "28%"}}, {"site": "O 98 (GaZn3)", "film's_change": {"furthest_move": "Zn by 2.21 Å", "move_over_0.5_Å": "7 Zn, 7 O and 1 Ga", "bonds_broken": "9 Zn–O", "bonds_made": "1 Ga–O and 7 Zn–O"}, "over_the_lowest_eV": {"r²SCAN": 0.01, "HSE06": 0.0, "DD-PBE0": 0.0, "HISS": 0.0, "HSE06, relaxed": 0.0}, "share_of_the_defect's_time_in_r²SCAN": {"100 °C": "1%", "400 °C": "2%"}, "notes": ["Here or in a minimum beside it the film itself has relaxed for good, for which 0.26 eV, from the search, was added to every method's energy."]}], "lowest_way_across_in_r²SCAN": {"steps": 9, "sites": "O 128 (GaZn3), O 77 (GaZn2), O 101 (Ga3), O 125 (Ga2Zn2), O 98 (GaZn3), O 128 (GaZn3)"}, "limiting_steps": [{"step": "the film rearranges about the defect", "top": "a saddle", "sites": ["GaZn3"], "film's_change": {"furthest_move": "O by 1.24 Å", "move_over_0.5_Å": "1 O, 1 Ga and 2 Zn", "bonds_broken": "1 Ga–O and 3 Zn–O", "bonds_made": "1 Ga–O and 2 Zn–O"}, "moving_O's_metals": "Zn at 1.86 Å (4 O), Zn at 1.89 Å (4 O), Zn at 1.95 Å (4 O)", "atoms_within_3.5_Å_of_the_moving_O_xyz": "O 0.00 0.00 0.00; Zn -1.43 1.16 -0.26; Zn 0.42 -1.60 0.91; Zn 1.73 0.07 -0.90; O 2.17 -1.70 -0.13; O -0.33 2.77 -0.60; O 0.74 0.77 -2.65; Zn -1.22 1.01 2.60; O -0.17 -3.14 -0.29; O -1.96 -0.83 2.35; Ga 0.81 2.96 0.95; Ga -0.87 -2.52 -1.81; O -2.46 0.90 -1.90; O 0.91 -1.55 2.73; O 0.30 2.18 2.53; O -2.70 1.49 1.37; Zn -1.10 0.25 -3.26", "imaginary_wavenumber_cm⁻¹": 95, "over_the_lowest_site_eV": {"r²SCAN": 1.2, "HSE06": 1.35, "DD-PBE0": 1.39, "HISS": 1.44, "HSE06, relaxed": 1.35}, "prefactor_from_r²SCAN's_lowest_site_THz": {"100 °C": 7.6, "200 °C": 7.4, "300 °C": 7.3, "400 °C": 7.2}, "share_of_the_network's_resistance_in_r²SCAN": {"100 °C": "59%", "400 °C": "22%"}, "sets_the_barrier_in": ["r²SCAN"]}, {"step": "the film rearranges about the defect", "top": "a saddle", "sites": ["GaZn2", "Ga2Zn2"], "O_moves_Å": 0.53, "film's_change": {"furthest_move": "Ga by 1.20 Å", "move_over_0.5_Å": "1 Ga, 1 Zn and 4 O", "bonds_broken": "1 Ga–O and 1 Zn–O", "bonds_made": "1 Ga–O and 3 Zn–O"}, "moving_O's_metals": "Ga at 1.77 Å (4 O), Zn at 1.90 Å (4 O)", "imaginary_wavenumber_cm⁻¹": 66, "over_the_lowest_site_eV": {"HSE06": 1.5, "DD-PBE0": 1.57, "HISS": 1.75, "HSE06, relaxed": 1.51}, "prefactor_from_r²SCAN's_lowest_site_THz": {"100 °C": 13.0, "200 °C": 12.0, "300 °C": 11.0, "400 °C": 11.0}, "share_of_the_network's_resistance_in_r²SCAN": {"100 °C": "6%", "400 °C": "14%"}}, {"step": "the film rearranges about the defect", "top": "a saddle", "sites": ["GaZn3", "GaZn3"], "O_moves_Å": 1.2, "film's_change": {"furthest_move": "O by 1.35 Å", "move_over_0.5_Å": "6 O, 2 Ga and 4 Zn", "bonds_broken": "2 Ga–O and 6 Zn–O", "bonds_made": "1 Ga–O and 3 Zn–O"}, "moving_O's_metals": "Ga at 1.85 Å (4 O), Zn at 1.96 Å (4 O), Zn at 1.97 Å (4 O)", "atoms_within_3.5_Å_of_the_moving_O_xyz": "O 0.00 0.00 0.00; Ga 0.89 0.62 1.50; Zn 0.73 0.40 -1.77; Zn -1.61 -1.12 0.12; Zn 1.49 -2.07 -0.57; O 0.17 2.32 1.30; O 0.65 -1.52 -2.27; O -0.59 -2.76 0.03; Zn -1.36 2.48 0.04; O 0.30 -0.18 3.03; O 2.10 1.83 -1.35; O -2.45 -1.06 -1.58; O 2.67 0.73 1.51; O -2.77 -0.74 1.81; O 3.22 -1.18 -0.68", "imaginary_wavenumber_cm⁻¹": 97, "over_the_lowest_site_eV": {"r²SCAN": 1.23}, "prefactor_from_r²SCAN's_lowest_site_THz": {"100 °C": 2.9, "200 °C": 3.6, "300 °C": 4.1, "400 °C": 4.4}, "share_of_the_network's_resistance_in_r²SCAN": {"100 °C": "8%", "400 °C": "5%"}}, {"step": "the film rearranges about the defect", "top": "a saddle", "sites": ["GaZn3", "GaZn3"], "O_moves_Å": 1.19, "film's_change": {"furthest_move": "O by 1.34 Å", "move_over_0.5_Å": "5 O, 2 Ga and 4 Zn", "bonds_broken": "2 Ga–O and 5 Zn–O", "bonds_made": "1 Ga–O and 3 Zn–O"}, "moving_O's_metals": "Ga at 1.84 Å (4 O), Zn at 1.95 Å (4 O), Zn at 1.97 Å (4 O)", "atoms_within_3.5_Å_of_the_moving_O_xyz": "O 0.00 0.00 0.00; Ga 0.88 0.62 1.50; Zn 0.72 0.40 -1.77; Zn -1.62 -1.11 0.11; Zn 1.49 -2.08 -0.58; O 0.17 2.33 1.30; O 0.64 -1.52 -2.28; Zn -1.37 2.48 0.05; O -0.62 -2.77 0.03; O 0.28 -0.18 3.02; O -2.43 -1.02 -1.60; O 2.09 1.85 -1.36; O 2.66 0.74 1.51; O -2.79 -0.75 1.80; O 3.21 -1.18 -0.68", "imaginary_wavenumber_cm⁻¹": 98, "prefactor_from_r²SCAN's_lowest_site_THz": {"100 °C": 3.4, "200 °C": 4.3, "300 °C": 4.8, "400 °C": 5.1}, "share_of_the_network's_resistance_in_r²SCAN": {"100 °C": "6%", "400 °C": "5%"}, "sets_the_barrier_in": ["HSE06", "DD-PBE0", "HISS", "HSE06, relaxed"]}], "long-range_barrier_eV": {"r²SCAN": 1.2}, "its_range_across_methods": {"eV": 0.13, "percent_of_their_mean": 10}, "that_barrier_plus_the_lowest_site's_formation_energy_eV": {"r²SCAN": 4.28, "HSE06": 4.63, "DD-PBE0": 5.67, "HISS": 5.47, "HSE06, relaxed": 4.67}, "plainly_relaxed_vacancies_over_the_lowest_site_in_r²SCAN_eV": {"least": 0.06, "median": 1.54}, "level_(+2/0)_between_the_lowest_forms,_from_the_conduction_edge_eV": {"r²SCAN": -0.12, "HSE06": -0.3, "DD-PBE0": -0.78, "HISS": -0.61, "HSE06, relaxed": -0.32}, "diffusivity": {"100 °C": {"log10_of_D_in_cm²/s": {"r²SCAN": -17.8, "HSE06": -18.3, "DD-PBE0": -18.1, "HISS": -17.6, "HSE06, relaxed": -18.3}, "range_in_decades": 0.7, "log10_of_D_at_the_edge": {"r²SCAN": -20.8, "HSE06": -25.8, "DD-PBE0": -38.8, "HISS": -33.5, "HSE06, relaxed": -26.5}}, "200 °C": {"log10_of_D_in_cm²/s": {"r²SCAN": -14.3, "HSE06": -14.6, "DD-PBE0": -14.5, "HISS": -14.2, "HSE06, relaxed": -14.6}, "range_in_decades": 0.4, "log10_of_D_at_the_edge": {"r²SCAN": -16.6, "HSE06": -20.3, "DD-PBE0": -30.6, "HISS": -26.6, "HSE06, relaxed": -20.8}}, "300 °C": {"log10_of_D_in_cm²/s": {"r²SCAN": -12.1, "HSE06": -12.3, "DD-PBE0": -12.2, "HISS": -12.0, "HSE06, relaxed": -12.3}, "range_in_decades": 0.3}, "400 °C": {"log10_of_D_in_cm²/s": {"r²SCAN": -10.5, "HSE06": -10.7, "DD-PBE0": -10.7, "HISS": -10.5, "HSE06, relaxed": -10.7}, "range_in_decades": 0.2, "log10_of_D_at_the_edge": {"r²SCAN": -12.0, "HSE06": -14.3, "DD-PBE0": -21.5, "HISS": -18.9, "HSE06, relaxed": -14.6}}}, "Arrhenius_fit_of_D": {"activation_energy_eV": {"r²SCAN": 1.21}, "log10_of_D0_in_cm²/s": {"r²SCAN": -1.4, "DD-PBE0": -1.4, "HISS": -1.8, "HSE06, relaxed": -1.2}}, "notes": ["The defect was undone at 47 minima of charge +2, and gains of up to 0.30 eV were added back at 25 of all 517. Without that, r²SCAN's barrier in the search would be 1.44 eV and not 1.19.", "At 1 of these sites and saddles the modes failed, or didn't suit a minimum or a saddle, so the others' stand in.", "At 1 of the converged sites and tops the run in relaxed HSE06 failed or moved away, so the HSE06 single point stands in, plus the others' mean change on relaxing."], "run_times": ["rough r²SCAN relaxations of a search, in our DFT code, 160 runs (156 atoms): 32 to 1,707 s each on 4 vCPUs (AMD EPYC, Intel Xeon).", "rough r²SCAN searches for saddles, from guesses or nudged elastic bands, with their descents, in our DFT code, 720 runs (155 atoms): 76 to 3,779 s each on 4 vCPUs (AMD EPYC, Intel Xeon).", "rough r²SCAN nudged elastic bands with twice the images, and their saddles and descents, in our DFT code (155 atoms): 613 s on 8 vCPUs (AMD EPYC).", "rough r²SCAN relaxations of a search, in our DFT code, 14 runs (156 atoms): 89 to 488 s each on 8 vCPUs (AMD EPYC, AMD EPYC 9755, Intel Xeon).", "r²SCAN relaxation and single point, in our DFT code, 9 runs (155 atoms): 144 to 658 s each on 8 vCPUs (AMD EPYC, AMD EPYC 9755, Intel Xeon).", "single points in HSE06, DD-PBE0, HISS, with the search for lower states, in our DFT code, 13 runs (155 atoms): 1,053 to 1,556 s each on 16 vCPUs (AMD EPYC 9755).", "HSE06 relaxation and single point, in our DFT code, 5 runs (155 atoms): 18 to 27 s each on one H100.", "the whole cell's rough r²SCAN force constants, by finite differences, in our DFT code, 9 runs (155 atoms): 98 to 159 s each on one H100.", "single points in HSE06, DD-PBE0, HISS, with the search for lower states, in our DFT code, 8 runs (155 atoms): 35 to 68 s each on one H100.", "the whole cell's rough r²SCAN force constants, by finite differences, in our DFT code, 12 runs (155 atoms): 2,815 to 5,031 s each on 16 vCPUs (AMD EPYC 9755).", "HSE06 relaxation and single point, in our DFT code, 4 runs (155 atoms): 543 to 728 s each on 16 vCPUs (AMD EPYC 9755).", "r²SCAN saddle search and single point, in our DFT code, 12 runs (155 atoms): 201 to 914 s each on 8 vCPUs (AMD EPYC, AMD EPYC 9755, Intel Xeon).", "HSE06 saddle search and single point, in our DFT code, 6 runs (155 atoms): 485 to 1,481 s each on 16 vCPUs (AMD EPYC 9755, AMD EPYC 9R45).", "HSE06 saddle search and single point, in our DFT code, 5 runs (155 atoms): 22 to 36 s each on one H100.", "the molecule O₂ in each method, in our DFT code (2 atoms): 43 s on one H200."]}